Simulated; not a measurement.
{"formula": "Hf2V2O8(SO4)", "space_group": "Cc", "property": "Bader charges", "method": {"name": "r²SCAN, with Bader's analysis of the density", "program": "our DFT code", "known_error": "In our tests on over 100 crystals, our DFT code's and VASP's mean charges of an element differed by 0.01 e in the median, and by about 0.3 e at most, in perchlorates, where our DFT code's match a calculation with all the electrons."}, "notes": ["Sites are numbered by element in the order of the structure's list, and are given only where an element's atoms differ by 0.05 e or more.", "A Bader charge is not an oxidation state: in a salt it's usually smaller, and in an alloy it also counts how the atoms share the space.", "Our own script averages the atoms' charges, and gives any maximum of the density on a bond between two like atoms of a non-metal or metalloid to those atoms.", "The values leave out spin–orbit coupling.", "The remaining notes are on the crystal's structure and ground state.", "In our tests on thirteen oxides of pentavalent V, the gap in r²SCAN was from 13% narrower than the measured one to 30% wider, and more often wider."], "values": {"mean_charges_e": {"Hf": 2.81, "V": 2.33, "S": 4.16, "O": -1.2}, "charges_of_unlike_sites_e": {"O1": -1.1, "O2": -1.11, "O3": -1.42, "O4": -1.09, "O5": -1.08, "O6": -1.08, "O7": -1.1, "O8": -1.09, "O9": -1.1, "O10": -1.42, "O11": -1.42, "O12": -1.43}, "mean_basin_volumes_Å3": {"Hf": 10.2, "V": 7.7, "S": 3.5, "O": 17.5}}, "structure": {"cell": {"a": 15.86, "b": 9.116, "c": 9.53, "beta": 124.81}, "sites": [["Hf", "4a", 0, 0.2456, 0], ["Hf", "4a", 0.2198, 0.2494, 0.6469], ["V", "4a", 0.1067, 0.4635, 0.8246], ["V", "4a", 0.2494, 0.1043, 0.3223], ["S", "4a", 0.4705, 0.3866, 0.8273], ["O", "4a", 0.0263, 0.3563, 0.8482], ["O", "4a", 0.0369, 0.4168, 0.1585], ["O", "4a", 0.0588, 0.1818, 0.4835], ["O", "4a", 0.1437, 0.1591, 0.1342], ["O", "4a", 0.1795, 0.3561, 0.7879], ["O", "4a", 0.1853, 0.4374, 0.5039], ["O", "4a", 0.2311, 0.1301, 0.4796], ["O", "4a", 0.2688, 0.0772, 0.8088], ["O", "4a", 0.3491, 0.2103, 0.3621], ["O", "4a", 0.3765, 0.309, 0.7848], ["O", "4a", 0.461, 0.4584, 0.3587], ["O", "4a", 0.4809, 0.3761, 0.6843]], "relaxed_in": "r²SCAN", "starting_structure": "a guess, made by putting other elements into another crystal's structure, and relaxing or resizing it with learned potentials"}, "ground_state": {"method": "r²SCAN", "program": "our DFT code", "energy_above_hull_meV_per_atom": 0, "magnetic_order": "none"}, "notes_on_the_results": {"notes": ["The basins leave out 12% of the cell, where the density is under 0.001 electrons per bohr³."]}, "run_times": {"this_property": ["Our DFT code, r²SCAN single point with Bader charges (34 atoms, 72 k-points): 40 s on 16 vCPUs (AMD EPYC)."]}}